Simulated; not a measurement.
{"series": "Au clusters on bare TiN(111), ending in Ti", "what_changes": "the number of atoms", "about": "These values are gathered from the members' own records, and the series may have further members that aren't given here. A pair of members is compared in the methods that have both. The methods disagree on it if two put it in opposite orders, each by more than any stated margin, and it's otherwise too close to tell if one is within that margin. Signs are counted likewise. A percentage is null where the mean size is within the margin. Agreement between methods doesn't show that they're right.", "quantities": [{"quantity": "heaped less flat, for the whole cluster (positive if flat is lower), in eV", "methods_and_checks": ["Slab DFT in our DFT code, on the lowest flat and heaped clusters that a search with learned potentials and DFT found. Each semilocal method relaxed those, and any hybrid's or VASP's values are single points. A positive binding is a gain. One that breaks or much stretches a bond of the slab counts as reacted, and is used only where no other was found, or where most clusters react. A cluster is heaped if an atom sits on top of others, or stands over 1.2 Å above one and clearly further from the slab, so an upright one counts. Any other is called flat, and can be tilted, puckered or even three-dimensional. Either may be a saddle. This method missed our own marks against measurements. In r²SCAN+rVV10, dimers' binding on metals had a median error of 47% (0.09 eV; always guessing the measured median gives 34%), too strong in 6 of 14, with the right sign in 10 of 11 changes over 0.1 eV. Lone atoms' binding, nearly all on metals, had a median error of 26% (0.53 eV; always guessing the measured median gives 15%), too strong in 21 of 26, with the right sign in 48 of 62 changes over 0.1 eV. Whether the flat cluster of six is the lower gave the observed wetting in 50 of 59 pairs, and wrongly said 'wets' in 9 and 'does not wet' in 0, while guessing that metals alone are wetted gets 50. No nitride, silica or passivated face was among these. The search can miss a form's lowest cluster, and the slab, its mesh or a sheet's cell can be too small. A search of twice the effort from another seed, on 25 random pairs whose surface mostly stays intact, ended over 0.1 eV lower for 8 of 129 structures and as much higher for 1 (by at most 1.2 eV, or 11% of that one's binding against free atoms). It found 6 forms that the first hadn't, and missed 3. With a denser mesh (and a metal one layer thicker) or a wider sheet, the binding per atom of 12 clusters of four against free atoms moved by at most 0.09 eV (2%). Heaped less flat moved by at most 0.11 eV (10% of its mean size), but for one case whose new search missed the lowest heap, by 2.0 eV."], "members": [{"member": "2 atoms", "note": "Its own record lists doubts.", "PBEsol": 2.65, "r²SCAN+rVV10": 2.63, "RPBE": 2.06}, {"member": "3 atoms", "note": "Its own record lists doubts.", "PBEsol": 1.88, "r²SCAN+rVV10": 1.89, "RPBE": 1.46}, {"member": "4 atoms", "note": "Its own record lists doubts.", "PBEsol": 1.51, "r²SCAN+rVV10": 1.55, "RPBE": 1.32}, {"member": "5 atoms", "note": "Its own record lists doubts.", "PBEsol": 1.23, "r²SCAN+rVV10": 1.18, "RPBE": 0.97}, {"member": "6 atoms", "note": "Its own record lists doubts.", "PBEsol": 1.32, "r²SCAN+rVV10": 1.26, "RPBE": 0.94}], "agreement": {"margin": 0.05, "all methods": {"on_each_member's_sign": {"agree": 5, "disagree": 0}, "on_each_pair's_order": {"agree": 9, "disagree": 0, "too_close_to_tell": 1}}, "r²SCAN+rVV10 against PBEsol": {"on_each_member's_sign": {"agree": 5, "disagree": 0}, "on_each_pair's_order": {"agree": 10, "disagree": 0}, "mean_difference": -0.016, "mean_absolute_difference_as_percent_of_the_mean_size": 2.1, "mean_absolute_difference_in_changes_between_members_as_percent_of_their_mean_size": 7.6}, "RPBE against PBEsol": {"on_each_member's_sign": {"agree": 5, "disagree": 0}, "on_each_pair's_order": {"agree": 9, "disagree": 0, "too_close_to_tell": 1}, "mean_difference": -0.368, "mean_absolute_difference_as_percent_of_the_mean_size": 21.4, "mean_absolute_difference_in_changes_between_members_as_percent_of_their_mean_size": 28.2}}}, {"quantity": "binding of the last atom, against a lone adatom, in eV", "methods_and_checks": ["Slab DFT in our DFT code, on the lowest flat and heaped clusters that a search with learned potentials and DFT found. Each semilocal method relaxed those, and any hybrid's or VASP's values are single points. A positive binding is a gain. One that breaks or much stretches a bond of the slab counts as reacted, and is used only where no other was found, or where most clusters react. A cluster is heaped if an atom sits on top of others, or stands over 1.2 Å above one and clearly further from the slab, so an upright one counts. Any other is called flat, and can be tilted, puckered or even three-dimensional. Either may be a saddle. This method missed our own marks against measurements. In r²SCAN+rVV10, dimers' binding on metals had a median error of 47% (0.09 eV; always guessing the measured median gives 34%), too strong in 6 of 14, with the right sign in 10 of 11 changes over 0.1 eV. Lone atoms' binding, nearly all on metals, had a median error of 26% (0.53 eV; always guessing the measured median gives 15%), too strong in 21 of 26, with the right sign in 48 of 62 changes over 0.1 eV. Whether the flat cluster of six is the lower gave the observed wetting in 50 of 59 pairs, and wrongly said 'wets' in 9 and 'does not wet' in 0, while guessing that metals alone are wetted gets 50. No nitride, silica or passivated face was among these. The search can miss a form's lowest cluster, and the slab, its mesh or a sheet's cell can be too small. A search of twice the effort from another seed, on 25 random pairs whose surface mostly stays intact, ended over 0.1 eV lower for 8 of 129 structures and as much higher for 1 (by at most 1.2 eV, or 11% of that one's binding against free atoms). It found 6 forms that the first hadn't, and missed 3. With a denser mesh (and a metal one layer thicker) or a wider sheet, the binding per atom of 12 clusters of four against free atoms moved by at most 0.09 eV (2%). Heaped less flat moved by at most 0.11 eV (10% of its mean size), but for one case whose new search missed the lowest heap, by 2.0 eV."], "members": [{"member": "2 atoms", "note": "Its own record lists doubts.", "PBEsol": 0.09, "r²SCAN+rVV10": 0.12, "RPBE": -0.02}, {"member": "3 atoms", "note": "Its own record lists doubts.", "PBEsol": 0.13, "r²SCAN+rVV10": 0.16, "RPBE": -0.08}, {"member": "4 atoms", "note": "Its own record lists doubts.", "PBEsol": 0.11, "r²SCAN+rVV10": 0.17, "RPBE": 0.05}, {"member": "5 atoms", "note": "Its own record lists doubts.", "PBEsol": 0.12, "r²SCAN+rVV10": 0.1, "RPBE": -0.24}, {"member": "6 atoms", "note": "Its own record lists doubts.", "PBEsol": 0.16, "r²SCAN+rVV10": 0.18, "RPBE": -0.09}], "agreement": {"margin": 0.05, "all methods": {"on_each_member's_sign": {"agree": 0, "disagree": 3, "too_close_to_tell": 2}, "on_each_pair's_order": {"agree": 0, "disagree": 1, "too_close_to_tell": 9}}, "r²SCAN+rVV10 against PBEsol": {"on_each_member's_sign": {"agree": 5, "disagree": 0}, "on_each_pair's_order": {"agree": 1, "disagree": 0, "too_close_to_tell": 9}, "mean_difference": 0.024, "mean_absolute_difference_as_percent_of_the_mean_size": 26.2, "mean_absolute_difference_in_changes_between_members_as_percent_of_their_mean_size": null}, "RPBE against PBEsol": {"on_each_member's_sign": {"agree": 0, "disagree": 3, "too_close_to_tell": 2}, "on_each_pair's_order": {"agree": 0, "disagree": 1, "too_close_to_tell": 9}, "mean_difference": -0.198, "mean_absolute_difference_as_percent_of_the_mean_size": 162.3, "mean_absolute_difference_in_changes_between_members_as_percent_of_their_mean_size": null}}}, {"quantity": "energy per atom over the bulk metal, in eV", "methods_and_checks": ["Slab DFT in our DFT code, on the lowest flat and heaped clusters that a search with learned potentials and DFT found. Each semilocal method relaxed those, and any hybrid's or VASP's values are single points. A positive binding is a gain. One that breaks or much stretches a bond of the slab counts as reacted, and is used only where no other was found, or where most clusters react. A cluster is heaped if an atom sits on top of others, or stands over 1.2 Å above one and clearly further from the slab, so an upright one counts. Any other is called flat, and can be tilted, puckered or even three-dimensional. Either may be a saddle. This method missed our own marks against measurements. In r²SCAN+rVV10, dimers' binding on metals had a median error of 47% (0.09 eV; always guessing the measured median gives 34%), too strong in 6 of 14, with the right sign in 10 of 11 changes over 0.1 eV. Lone atoms' binding, nearly all on metals, had a median error of 26% (0.53 eV; always guessing the measured median gives 15%), too strong in 21 of 26, with the right sign in 48 of 62 changes over 0.1 eV. Whether the flat cluster of six is the lower gave the observed wetting in 50 of 59 pairs, and wrongly said 'wets' in 9 and 'does not wet' in 0, while guessing that metals alone are wetted gets 50. No nitride, silica or passivated face was among these. The search can miss a form's lowest cluster, and the slab, its mesh or a sheet's cell can be too small. A search of twice the effort from another seed, on 25 random pairs whose surface mostly stays intact, ended over 0.1 eV lower for 8 of 129 structures and as much higher for 1 (by at most 1.2 eV, or 11% of that one's binding against free atoms). It found 6 forms that the first hadn't, and missed 3. With a denser mesh (and a metal one layer thicker) or a wider sheet, the binding per atom of 12 clusters of four against free atoms moved by at most 0.09 eV (2%). Heaped less flat moved by at most 0.11 eV (10% of its mean size), but for one case whose new search missed the lowest heap, by 2.0 eV."], "members": [{"member": "2 atoms", "note": "Its own record lists doubts.", "PBEsol": -0.84, "r²SCAN+rVV10": -0.78, "RPBE": -1.12}, {"member": "3 atoms", "note": "Its own record lists doubts.", "PBEsol": -0.86, "r²SCAN+rVV10": -0.81, "RPBE": -1.1}, {"member": "4 atoms", "note": "Its own record lists doubts.", "PBEsol": -0.87, "r²SCAN+rVV10": -0.83, "RPBE": -1.12}, {"member": "5 atoms", "note": "Its own record lists doubts.", "PBEsol": -0.88, "r²SCAN+rVV10": -0.83, "RPBE": -1.07}, {"member": "6 atoms", "note": "Its own record lists doubts.", "PBEsol": -0.89, "r²SCAN+rVV10": -0.84, "RPBE": -1.07}], "agreement": {"margin": 0.04, "all methods": {"on_each_member's_sign": {"agree": 5, "disagree": 0}, "on_each_pair's_order": {"agree": 0, "disagree": 2, "too_close_to_tell": 8}}, "r²SCAN+rVV10 against PBEsol": {"on_each_member's_sign": {"agree": 5, "disagree": 0}, "on_each_pair's_order": {"agree": 1, "disagree": 0, "too_close_to_tell": 9}, "mean_difference": 0.05, "mean_absolute_difference_as_percent_of_the_mean_size": 5.8, "mean_absolute_difference_in_changes_between_members_as_percent_of_their_mean_size": null}, "RPBE against PBEsol": {"on_each_member's_sign": {"agree": 5, "disagree": 0}, "on_each_pair's_order": {"agree": 0, "disagree": 1, "too_close_to_tell": 9}, "mean_difference": -0.228, "mean_absolute_difference_as_percent_of_the_mean_size": 26.3, "mean_absolute_difference_in_changes_between_members_as_percent_of_their_mean_size": null}}}]}